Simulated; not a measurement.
{"formula": "CdGaSbSe", "space_group": "R3m", "property": "second-order optical susceptibility", "method": {"name": "r²SCAN perturbation theory to third order, for the electrons at low frequency with the ions held, on the structure from r²SCAN+rVV10", "program": "The DFT code, with our own scripts for the figures over directions", "known_error": "The error of these figures isn't known, since our tests against measurement counted no such run."}, "notes": ["The response has local fields but no excitons, and keeps r²SCAN's own gap, which is about 0.6 eV on its k-mesh, though a mesh can miss the band edges.", "The values leave out spin–orbit coupling.", "The remaining notes are on the crystal's structure and ground state.", "Without spin–orbit coupling, a narrow gap in r²SCAN+rVV10 of a compound of Sb, Te, Hg or Tl can be too wide as well as too narrow.", "With spin–orbit coupling a gap in r²SCAN+rVV10 is usually too narrow, so it needn't be nearer the real one than the gap without."], "caution": "Some of these results are doubtful; see the notes after them.", "values": {"powder_d_pm_per_V": null, "largest_d_with_pump_and_harmonic_polarised_alike_pm_per_V": null}, "structure": {"cell": {"a": 4.305, "c": 21.238}, "sites": [["Cd", "3a", 0, 0, 0], ["Ga", "3a", 0, 0, 0.4956], ["Sb", "3a", 0, 0, 0.8692], ["Se", "3a", 0, 0, 0.3799]], "relaxed_in": "r²SCAN+rVV10", "starting_structure": "a guess, made by putting other elements into a structure that a learned potential had relaxed, and scaling its cell"}, "ground_state": {"method": "r²SCAN+rVV10", "program": "dft", "energy_above_hull_meV_per_atom": 13, "magnetic_order": "none"}, "notes_on_the_results": {"notes": ["This run failed a check, so its figures are only in these notes, as calculated, and aren't given as values. In r²SCAN+rVV10 the least direct gap is only 0.61 eV, under our limit of 0.7 eV, below which a response of third order depends strongly on the gap, and may not be converged.", "d = χ⁽²⁾/2 in pm/V, with x along a and z along c: d₃₃ = −102, d₂₂ = +102, d₃₁ = +34.8, and symmetry gives the rest.", "Kurtz and Perry's root mean square over orientations, as for a powder, is 84.2 pm/V. With the pump and its harmonic polarised alike, d reaches 115 pm/V, at θ = 76° from z and φ = −30° from x.", "The electrons' refractive index at low frequency is 3.249 for light polarised across c and 3.060 along it. Miller's ratio, the powder's d over the cube of the mean susceptibility of 9.16, is 0.110 pm/V. The run bounds its own numerical error at 0.06 pm/V in an entry of d."]}, "run_times": {"this_property": ["r²SCAN DFPT Raman tensors and χ⁽²⁾ with their ground state (4 atoms, 6×6×6 k-mesh, 10×10×10 k-mesh for the density and further k-points of its own for the field's response): 5.8 min on 16 vCPUs (AMD EPYC)."]}}